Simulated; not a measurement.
{"series": "Br in elemental metals, at vacancies", "what_changes": "the host", "about": "These values are gathered from the members' own records, and the series may have further members that aren't given here. A pair of members is compared in the methods that have both. The methods disagree on it if two put it in opposite orders, each by more than any stated margin, and it's otherwise too close to tell if one is within that margin. Signs are counted likewise. A percentage is null where the mean size is within the margin. Agreement between methods doesn't show that they're right.", "quantities": [{"quantity": "the static solution energy from the guest's element, with the removed atom going to its own pure element, in eV", "methods_and_checks": [{"for": ["Al", "Ti", "Cu", "Mo", "Ru", "Rh", "Pd", "Ta", "β-Ta", "W", "β-W", "Ir", "Pt"], "about": "The guest's element is taken as Br₂ gas, which is not its standard state. Calculated in VASP, in an ideal crystal, at r²SCAN's structures, which began from learned potentials' searches. The other methods are single points. We found no sound measurement for this sort of guest and host, so these values are unchecked."}, {"for": ["Co", "fcc Co", "Ni"], "about": "The guest's element is taken as Br₂ gas, which is not its standard state. Calculated in VASP, in an ideal crystal, at RPBE's structures, which began from learned potentials' searches. The other methods are single points. We found no sound measurement for this sort of guest and host, so these values are unchecked."}], "members": [{"member": "Al", "note": "Its own record lists a doubt.", "r²SCAN": 2.23, "r²SCAN+rVV10": 2.02, "PBEsol": 1.46, "RPBE": 2.12}, {"member": "Ti", "r²SCAN": 0.89, "r²SCAN+rVV10": 0.7, "PBEsol": 0.49, "RPBE": 1.18}, {"member": "Co", "note": "Its own record lists a doubt.", "RPBE": 3.17, "r²SCAN": 2.99, "PBEsol": 2.57}, {"member": "fcc Co", "note": "Its own record lists a doubt.", "RPBE": 3.12, "r²SCAN": 3.55, "PBEsol": 2.38}, {"member": "Ni", "note": "Its own record lists a doubt.", "RPBE": 2.75, "r²SCAN": 2.79, "PBEsol": 2.14}, {"member": "Cu", "note": "Its own record lists a doubt.", "r²SCAN": 2.2, "r²SCAN+rVV10": 2.12, "PBEsol": 1.97, "RPBE": 2.21}, {"member": "Mo", "note": "Its own record lists a doubt.", "r²SCAN": 3.49, "r²SCAN+rVV10": 3.28, "PBEsol": 2.67, "RPBE": 3.51}, {"member": "Ru", "note": "Its own record lists a doubt.", "r²SCAN": 4.07, "r²SCAN+rVV10": 3.91, "PBEsol": 3.61, "RPBE": 4.13}, {"member": "Rh", "note": "Its own record lists a doubt.", "r²SCAN": 2.89, "r²SCAN+rVV10": 2.77, "PBEsol": 2.8, "RPBE": 3.1}, {"member": "Pd", "note": "Its own record lists a doubt.", "r²SCAN": 1.17, "r²SCAN+rVV10": 1.0, "PBEsol": 1.05, "RPBE": 1.44}, {"member": "Ta", "r²SCAN": 2.03, "r²SCAN+rVV10": 1.84, "PBEsol": 1.86, "RPBE": 2.39}, {"member": "β-Ta", "note": "Ta has 5 kinds of site, and its lowest vacancy found is on the Wyckoff site 8i with or without the guest.", "r²SCAN": 1.8, "r²SCAN+rVV10": 1.6, "PBEsol": 1.38, "RPBE": 2.2}, {"member": "W", "note": "Its own record lists a doubt.", "r²SCAN": 4.97, "r²SCAN+rVV10": 4.76, "PBEsol": 4.01, "RPBE": 4.85}, {"member": "β-W", "note": "W has 2 kinds of site, and its lowest vacancy found is on the Wyckoff site 6c with or without the guest.", "r²SCAN": 5.14, "r²SCAN+rVV10": 4.95, "PBEsol": 4.37, "RPBE": 5.17}, {"member": "Ir", "note": "Its own record lists a doubt.", "r²SCAN": 4.85, "r²SCAN+rVV10": 4.69, "PBEsol": 4.27, "RPBE": 4.77}, {"member": "Pt", "note": "Its own record lists a doubt.", "r²SCAN": 2.85, "r²SCAN+rVV10": 2.72, "PBEsol": 2.55, "RPBE": 2.94}], "agreement": {"margin": 0.03, "all methods": {"on_each_member's_sign": {"agree": 16, "disagree": 0}, "on_each_pair's_order": {"agree": 107, "disagree": 10, "too_close_to_tell": 3}}, "PBEsol against r²SCAN": {"on_each_member's_sign": {"agree": 16, "disagree": 0}, "on_each_pair's_order": {"agree": 110, "disagree": 8, "too_close_to_tell": 2}, "mean_difference": -0.521, "mean_absolute_difference_as_percent_of_the_mean_size": 17.4, "mean_absolute_difference_in_changes_between_members_as_percent_of_their_mean_size": 24.4}, "RPBE against r²SCAN": {"on_each_member's_sign": {"agree": 16, "disagree": 0}, "on_each_pair's_order": {"agree": 112, "disagree": 5, "too_close_to_tell": 3}, "mean_difference": 0.0712, "mean_absolute_difference_as_percent_of_the_mean_size": 5.6, "mean_absolute_difference_in_changes_between_members_as_percent_of_their_mean_size": 16.0}, "r²SCAN+rVV10 against r²SCAN": {"on_each_member's_sign": {"agree": 13, "disagree": 0}, "on_each_pair's_order": {"agree": 77, "disagree": 0, "too_close_to_tell": 1}, "mean_difference": -0.171, "mean_absolute_difference_as_percent_of_the_mean_size": 5.8, "mean_absolute_difference_in_changes_between_members_as_percent_of_their_mean_size": 2.6}}}, {"quantity": "the static binding energy of an interstitial guest to the vacancy, positive where they attract, in eV", "methods_and_checks": [{"for": ["Al", "Ti", "Cu", "Mo", "Ru", "Rh", "Pd", "Ta", "β-Ta", "W", "β-W", "Ir", "Pt"], "about": "Calculated in VASP, in an ideal crystal, at r²SCAN's structures, which began from learned potentials' searches. The other methods are single points. We found no sound measurement for this sort of guest and host, so these values are unchecked."}, {"for": ["Co", "fcc Co", "Ni"], "about": "Calculated in VASP, in an ideal crystal, at RPBE's structures, which began from learned potentials' searches. The other methods are single points. We found no sound measurement for this sort of guest and host, so these values are unchecked."}], "members": [{"member": "Al", "note": "Its own record lists a doubt.", "r²SCAN": 3.44, "r²SCAN+rVV10": 3.52, "PBEsol": 3.18, "RPBE": 2.95}, {"member": "Ti", "r²SCAN": 2.7, "r²SCAN+rVV10": 2.83, "PBEsol": 2.82, "RPBE": 2.65}, {"member": "Co", "note": "Its own record lists a doubt.", "RPBE": 5.4, "r²SCAN": 5.53, "PBEsol": 6.32}, {"member": "fcc Co", "note": "Its own record lists a doubt.", "RPBE": 4.69, "r²SCAN": 5.25, "PBEsol": 5.35}, {"member": "Ni", "note": "Its own record lists a doubt.", "RPBE": 4.84, "r²SCAN": 5.61, "PBEsol": 5.56}, {"member": "Cu", "note": "Its own record lists a doubt.", "r²SCAN": 4.44, "r²SCAN+rVV10": 4.73, "PBEsol": 4.65, "RPBE": 3.82}, {"member": "Mo", "note": "Its own record lists a doubt.", "r²SCAN": 8.23, "r²SCAN+rVV10": 8.49, "PBEsol": 8.33, "RPBE": 7.76}, {"member": "Ru", "note": "Its own record lists a doubt.", "r²SCAN": 8.22, "r²SCAN+rVV10": 8.54, "PBEsol": 8.8, "RPBE": 7.82}, {"member": "Rh", "note": "Its own record lists a doubt.", "r²SCAN": 5.97, "r²SCAN+rVV10": 6.3, "PBEsol": 6.47, "RPBE": 5.45}, {"member": "Pd", "note": "Its own record lists a doubt.", "r²SCAN": 3.96, "r²SCAN+rVV10": 4.25, "PBEsol": 4.59, "RPBE": 3.6}, {"member": "Ta", "r²SCAN": 4.78, "r²SCAN+rVV10": 4.93, "PBEsol": 5.18, "RPBE": 4.74}, {"member": "β-Ta", "note": "Ta has 5 kinds of site, and its lowest vacancy found is on the Wyckoff site 8i with or without the guest.", "r²SCAN": 4.76, "r²SCAN+rVV10": 4.89, "PBEsol": 4.72, "RPBE": 4.54}, {"member": "W", "note": "Its own record lists a doubt.", "r²SCAN": 10.06, "r²SCAN+rVV10": 10.34, "PBEsol": 10.06, "RPBE": 9.51}, {"member": "β-W", "note": "W has 2 kinds of site, and its lowest vacancy found is on the Wyckoff site 6c with or without the guest.", "r²SCAN": 7.85, "r²SCAN+rVV10": 8.05, "PBEsol": 7.89, "RPBE": 7.43}, {"member": "Ir", "note": "Its own record lists a doubt.", "r²SCAN": 7.81, "r²SCAN+rVV10": 8.13, "PBEsol": 8.52, "RPBE": 7.43}, {"member": "Pt", "note": "Its own record lists a doubt.", "r²SCAN": 4.47, "r²SCAN+rVV10": 4.78, "PBEsol": 5.16, "RPBE": 4.16}], "agreement": {"margin": 0.03, "all methods": {"on_each_member's_sign": {"agree": 16, "disagree": 0}, "on_each_pair's_order": {"agree": 111, "disagree": 5, "too_close_to_tell": 4}}, "PBEsol against r²SCAN": {"on_each_member's_sign": {"agree": 16, "disagree": 0}, "on_each_pair's_order": {"agree": 112, "disagree": 4, "too_close_to_tell": 4}, "mean_difference": 0.282, "mean_absolute_difference_as_percent_of_the_mean_size": 5.6, "mean_absolute_difference_in_changes_between_members_as_percent_of_their_mean_size": 16.3}, "RPBE against r²SCAN": {"on_each_member's_sign": {"agree": 16, "disagree": 0}, "on_each_pair's_order": {"agree": 114, "disagree": 2, "too_close_to_tell": 4}, "mean_difference": -0.393, "mean_absolute_difference_as_percent_of_the_mean_size": 6.8, "mean_absolute_difference_in_changes_between_members_as_percent_of_their_mean_size": 10.1}, "r²SCAN+rVV10 against r²SCAN": {"on_each_member's_sign": {"agree": 13, "disagree": 0}, "on_each_pair's_order": {"agree": 74, "disagree": 1, "too_close_to_tell": 3}, "mean_difference": 0.238, "mean_absolute_difference_as_percent_of_the_mean_size": 4.0, "mean_absolute_difference_in_changes_between_members_as_percent_of_their_mean_size": 3.8}}}]}